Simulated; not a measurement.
{"title": "Diffusion of S through TiAl₃, as an interstitial", "series": ["Light impurities in TiAl₃, between the sites", "S in intermetallic compounds, between the sites"], "method": "Plane-wave PAW DFT in VASP 6.6.1, in a neutral periodic cell of the ideal crystal, of fixed size, with no spin–orbit coupling. The supercells have no spin, though PBEsol tested the guest's main structures for a moment. The learned potentials PET-MAD-S 1.6 and PET-OMat-S 1.0 proposed structures and shaped the optimiser's steps, and give none of the values. r²SCAN relaxed them with quicker settings: a coarse 2×2×2 k-mesh, a smearing of 0.2 eV, a cutoff of 400 eV, and softer PAW datasets, some with fewer semicore shells. Those also gave the guest's force constants, by central differences with the host held still. Its final energies are single points at 500 eV, with the recommended or harder datasets, on a 5×5×4 mesh in the coarse mesh's density (Harris's energy), extrapolated from a smearing of 0.1 eV to none. For those each structure was given any symmetry that it had within 0.1 Å, and stretched to those datasets' lattice, which was relaxed at 800 eV. r²SCAN+rVV10, PBEsol and RPBE gave single points at those structures on the coarse mesh, stretched to each one's own lattice (for r²SCAN+rVV10 only to first order, by the pressure), and take r²SCAN's correction for the mesh and its force constants. Each relaxed its own gases and elements.", "search": "Between them the potentials found 16 forms and tried 122 paths. r²SCAN's runs on those that could matter numbered 27 for single points, 6 for relaxations and 11 for searches for saddles. Each new saddle that converged was followed down to its ends. Twenty random cases were searched again, harder and from another seed but with the same potentials. They gave no path that was over 0.02 eV (1%) lower. The guest may push out a host atom that stays near, but the crystal has no other defect. In a real film, grain boundaries are often much faster than the lattice.", "definitions": "A migration barrier is the highest saddle of the lowest path found on which the guest can travel without end in those directions, over its lowest form. Directions are on the conventional cell's three axes. The diffusivity is a lone interstitial's, from harmonic transition-state theory for each hop found, summed over the crystal's network of them. It counts only the guest's own vibrations, and leaves out the host's, tunnelling, recrossing, expansion, melting and changes of phase. The theory fails where a barrier is under a few kT, and an error of 0.1 eV is 0.75 decades at 400 °C. The activation energy and D₀ are those of the tangent to ln D against 1/kT. The permeability is the interstitials' steady flux times a film's thickness, with 1 bar of each named gas on one side and no guest on the other. It assumes a dilute solution, surfaces in equilibrium with the gases, and that no compound of the guest forms, so under a reactive gas it's only a coefficient, to be scaled down to the guest's real activity. A relaxation volume is the defect's swelling of the crystal at a fixed shape: the rise in the cell's pressure times its volume, over the bulk modulus for an even scaling of the perfect crystal. A free crystal's can differ much where the crystal is anisotropic or its atoms shift under pressure, and a small one even in sign. The strain energy is roughly what the even swelling would release, and hasn't been taken off.", "known_errors": "We found no sound measurement for this sort of guest and host, so these values are unchecked. In tests, a still finer mesh moved barriers by up to 0.04 eV (3%) in eight cases, harder datasets at 600 eV by up to 0.01 eV (1%) in six, and a self-consistent density by as much in five. The fine mesh's own correction can be 0.2 eV (about 10%), so the path that the coarse one chose may not be quite the lowest. The cell's size wasn't tested. Relaxation volumes come from the coarse mesh, and were up to 12% off for five interstitials, and probably about 20% for copper's vacancy, though one doubtful test gave 50%. A hop that seemed to lie well under the highest had only one single point, which can miss its top.", "host": {"name": "TiAl₃", "structure": "TiAl₃ type", "space_group": "I4/mmm (139)", "r²SCAN lattice constants, Å": [3.824, 3.824, 8.559], "r²SCAN bulk modulus, under a uniform stretch with no relaxation, GPa": 115, "supercell": "108 sites, about 11 Å or more from their images", "formation energy, eV per atom": {"r²SCAN": -0.44, "r²SCAN+rVV10": -0.44, "PBEsol": -0.4, "RPBE": -0.39}, "r²SCAN mean Bader charges, e": {"Ti": 0.91, "Al": -0.31}}, "traps": "In r²SCAN, the Al vacancy binds this guest by 4.61 eV. In r²SCAN, the Ti vacancy binds this guest by 2.60 eV. That vacancy isn't a plain one: with the guest a host atom takes another element's site. With vacancies in equilibrium, r²SCAN has at most about 10^-16 of the guests as interstitials at 400 °C. So a measured diffusivity would be that much lower, unless the guest moves faster with vacancies, which wasn't calculated. Such traps lower the effective diffusivity, but not the steady permeation by interstitials.", "values": {"migration barrier within the (0 0 1) plane, eV": {"static": {"r²SCAN": 0.64, "r²SCAN+rVV10": 0.65, "PBEsol": 0.77, "RPBE": 0.64}, "with zero-point energies": {"r²SCAN": 0.62, "r²SCAN+rVV10": 0.62, "PBEsol": 0.73, "RPBE": 0.6}}, "migration barrier in all three dimensions, eV": {"static": {"r²SCAN": 1.05, "r²SCAN+rVV10": 1.05, "PBEsol": 1.18, "RPBE": 1.03}, "with zero-point energies": {"r²SCAN": 1.02, "r²SCAN+rVV10": 1.02, "PBEsol": 1.15, "RPBE": 1.0}}, "agreement": "r²SCAN, r²SCAN+rVV10, PBEsol and RPBE put the lowest static barrier from 0.64 to 0.77 eV, a spread of 20% of r²SCAN's value.", "diffusivity in the fastest direction": {"direction, in r²SCAN at 400 °C": "within the (0 0 1) plane", "log₁₀ D, with D in m²/s": {"100 °C": {"r²SCAN": -14.8, "r²SCAN+rVV10": -14.8, "PBEsol": -16.4, "RPBE": -14.8}, "400 °C": {"r²SCAN": -11.0, "r²SCAN+rVV10": -11.0, "PBEsol": -12.0, "RPBE": -11.1}, "800 °C": {"r²SCAN": -9.3, "r²SCAN+rVV10": -9.3, "PBEsol": -9.9, "RPBE": -9.4}}, "activation energy at 400 °C, eV": {"r²SCAN": 0.62, "r²SCAN+rVV10": 0.63, "PBEsol": 0.74, "RPBE": 0.62}, "log₁₀ D₀ at 400 °C, with D₀ in m²/s": {"r²SCAN": -6.4, "r²SCAN+rVV10": -6.3, "PBEsol": -6.5, "RPBE": -6.5}}, "diffusivity in the slowest direction": {"direction, in r²SCAN at 400 °C": "along [0 0 1]", "log₁₀ D, with D in m²/s": {"100 °C": {"r²SCAN": -18.9, "r²SCAN+rVV10": -18.9, "PBEsol": -20.6, "RPBE": -18.5}, "400 °C": {"r²SCAN": -12.6, "r²SCAN+rVV10": -12.6, "PBEsol": -13.4, "RPBE": -12.3}, "800 °C": {"r²SCAN": -9.6, "r²SCAN+rVV10": -9.6, "PBEsol": -10.2, "RPBE": -9.4}}, "activation energy at 400 °C, eV": {"r²SCAN": 1.06, "r²SCAN+rVV10": 1.06, "PBEsol": 1.19, "RPBE": 1.03}, "log₁₀ D₀ at 400 °C, with D₀ in m²/s": {"r²SCAN": -4.6, "r²SCAN+rVV10": -4.6, "PBEsol": -4.5, "RPBE": -4.5}}, "log₁₀ of the permeability in the fastest direction, in atoms m⁻¹ s⁻¹": {"under S₂": {"100 °C": {"r²SCAN": -10.9, "r²SCAN+rVV10": -8.8, "PBEsol": -4.8, "RPBE": -12.5}, "400 °C": {"r²SCAN": 1.6, "r²SCAN+rVV10": 2.7, "PBEsol": 4.9, "RPBE": 0.6}, "800 °C": {"r²SCAN": 7.4, "r²SCAN+rVV10": 8.1, "PBEsol": 9.4, "RPBE": 6.8}}, "under H₂S and H₂": {"100 °C": {"r²SCAN": -18.8, "r²SCAN+rVV10": -16.7, "PBEsol": -14.7, "RPBE": -19.9}, "400 °C": {"r²SCAN": -1.8, "r²SCAN+rVV10": -0.6, "PBEsol": 0.4, "RPBE": -2.4}, "800 °C": {"r²SCAN": 6.2, "r²SCAN+rVV10": 7.0, "PBEsol": 7.6, "RPBE": 5.8}}}}, "the lowest form, in r²SCAN": {"form": "The guest lies 1.91 Å from the nearest site, which is one of Ti.", "guest's nearest atoms' distances, Å": {"Ti": [2.18, 2.18], "Al": [2.24, 2.24, 2.4, 2.4]}, "guest's Bader charge, e": -2.25, "guest's Bader volume, Å³": 21.2, "quanta of the guest's vibrations, meV": [30, 47, 63], "relaxation volume, Å³": 21.8, "strain energy of the fixed cell, eV": 0.1, "atoms around the guest (x y z from it, Å)": "Ti 2.18 0.00 0.00; Ti -2.18 0.00 0.00; Al 0.00 2.24 0.00; Al 0.00 -2.24 0.00; Al 0.00 0.00 -2.40; Al 0.00 0.00 2.40; Al 1.96 1.93 -2.16; Al -1.96 1.93 -2.16; Al 1.96 -1.93 -2.16; Al -1.96 -1.93 -2.16; Al -1.96 1.93 2.16; Al 1.96 1.93 2.16; Al -1.96 -1.93 2.16; Al 1.96 -1.93 2.16"}, "the highest saddle for travel within the (0 0 1) plane, in r²SCAN": {"on a hop in which": "the guest moves 1.42 Å and an atom of Al moves 1.19 Å", "form": "The guest lies 1.07 Å from the nearest site, which is one of Al. Site with no atom of its own within 0.7 Å: Al (1.1 Å from the guest). An atom of Al (2.1 Å from the guest) lies off the sites, or shares one.", "guest's nearest atoms' distances, Å": {"Al": [2.12, 2.46, 2.46, 2.65, 2.65], "Ti": [2.18, 2.54]}, "guest's Bader charge, e": -2.04, "guest's Bader volume, Å³": 21.1, "quanta of the guest's vibrations across the path, meV": [24, 60], "relaxation volume, Å³": 22.4, "strain energy of the fixed cell, eV": 0.11, "atoms around the guest (x y z from it, Å)": "Al -1.35 0.00 -1.64; Ti 1.70 0.00 1.36; Al -0.39 1.99 1.39; Al -0.39 -1.99 1.39; Ti -2.28 0.00 1.11; Al 1.49 1.95 -0.98; Al 1.49 -1.95 -0.98; Al -2.43 2.13 -0.98; Al -2.43 -2.13 -0.98; Al -0.41 0.00 3.39; Al 1.43 0.00 -3.16"}, "the highest saddle for travel in all three dimensions, in r²SCAN": {"on a hop in which": "the guest moves 1.7 Å and an atom of Al moves 1.45 Å", "form": "The guest lies 1.13 Å from the nearest site, which is one of Al. Site with no atom of its own within 0.7 Å: Al (1.1 Å from the guest). An atom of Al (2.1 Å from the guest) lies off the sites, or shares one.", "guest's nearest atoms' distances, Å": {"Al": [2.11, 2.27, 2.31, 2.7], "Ti": [2.39]}, "guest's Bader charge, e": -2.09, "guest's Bader volume, Å³": 21.1, "quanta of the guest's vibrations, meV": [23, 32, 54], "relaxation volume, Å³": 21.2, "strain energy of the fixed cell, eV": 0.1, "atoms around the guest (x y z from it, Å)": "Al 1.31 1.22 1.11; Al -1.19 -1.85 0.58; Al -1.18 0.34 -1.96; Ti 0.89 -1.57 -1.57; Al -1.16 2.38 0.56; Ti -0.92 0.33 2.59; Ti 0.88 2.16 -1.50; Al -2.97 0.33 0.52; Al 2.83 -1.52 0.62; Al 2.89 0.36 -1.58; Al 0.97 -1.57 2.78"}, "path": {"about": "These hops can be repeated without end, with any steps between forms that differ by under 0.35 Å, which are taken to have no barrier and aren't listed. Energies here are r²SCAN's with the quicker settings, which can be 0.1 eV or more off, over form A, which is the lowest. A form with no energy wasn't fully relaxed in DFT, and its shape may be a learned potential's.", "forms": {"A": {"energy, eV": 0.0, "form": "The guest lies 1.91 Å from the nearest site, which is one of Ti.", "guest's nearest atoms' distances, Å": {"Ti": [2.18, 2.18], "Al": [2.24, 2.24, 2.4, 2.4]}}, "B": {"energy, eV": 0.67, "form": "The guest lies 0.93 Å from the nearest site, which is one of Al. Sites with no atom of their own within 0.7 Å: Al (0.9 Å from the guest), Al (3.8 Å from the guest). An atom of Al (2.2 Å from the guest) lies off the sites, or shares one. An atom of Al (4.4 Å from the guest) lies off the sites, or shares one.", "guest's nearest atoms' distances, Å": {"Al": [2.16, 2.56, 2.56, 2.56, 2.56], "Ti": [2.19, 2.65]}}, "C": {"energy, eV": 0.33, "form": "The guest lies 1.15 Å from the nearest site, which is one of Al. Site with no atom of its own within 0.7 Å: Al (1.1 Å from the guest). An atom of Al (2.1 Å from the guest) lies off the sites, or shares one.", "guest's nearest atoms' distances, Å": {"Al": [2.13, 2.35, 2.35, 2.37], "Ti": [2.54, 2.7, 2.7]}}, "D": {"energy, eV": 0.56, "form": "The guest lies 1.12 Å from the nearest site, which is one of Al. Site with no atom of its own within 0.7 Å: Al (1.1 Å from the guest). An atom of Al (2.2 Å from the guest) lies off the sites, or shares one.", "guest's nearest atoms' distances, Å": {"Al": [2.25, 2.41, 2.41, 2.41, 2.41], "Ti": [2.79, 2.79, 2.79, 2.79]}}}, "hops": [{"from": "A", "to": "B", "in which": "the guest moves 1.42 Å and an atom of Al moves 1.19 Å", "top, eV": 0.68}, {"from": "B", "to": "C", "in which": "the guest moves 1.3 Å", "top, eV": 0.68}, {"from": "C", "to": "D", "in which": "the guest moves 1.06 Å", "top, eV": 0.58}, {"from": "D", "to": "C", "in which": "the guest moves 1.06 Å", "top, eV": 0.58}, {"from": "C", "to": "B", "in which": "the guest moves 1.3 Å", "top, eV": 0.68}, {"from": "B", "to": "A", "in which": "the guest moves 1.42 Å and an atom of Al moves 1.19 Å", "top, eV": 0.68}]}, "notes_on_the_results": {"doubts": ["At a limiting saddle it's mostly the host's atoms that move, so its prefactor assumes a quantum of 20 meV for them."]}, "run_times": ["a perfect crystal, relaxed in r²SCAN in VASP, 4 runs (1 to 4 atoms): 50 to 917 s each on 32 vCPUs (AMD EPYC, Intel Xeon).", "a perfect crystal, relaxed in PBEsol in VASP, 3 runs (1 to 4 atoms): 27 to 326 s each on 32 vCPUs (AMD EPYC).", "a perfect crystal, relaxed in RPBE in VASP, 3 runs (1 to 4 atoms): 27 to 406 s each on 32 vCPUs (AMD EPYC).", "a perfect crystal, relaxed in r²SCAN+rVV10 in VASP, 3 runs (1 to 4 atoms): 52 to 873 s each on 32 vCPUs (AMD EPYC).", "a reference gas, relaxed in r²SCAN in VASP, with its vibrations, 3 runs (2 to 3 atoms): 197 to 384 s each on 16 vCPUs (AMD EPYC).", "a reference gas, relaxed in PBEsol in VASP, with its vibrations, 3 runs (2 to 3 atoms): 159 to 232 s each on 16 vCPUs (AMD EPYC).", "a reference gas, relaxed in RPBE in VASP, with its vibrations, 3 runs (2 to 3 atoms): 90 to 222 s each on 16 vCPUs (AMD EPYC, Intel Xeon).", "a reference gas, relaxed in r²SCAN+rVV10 in VASP, with its vibrations, 3 runs (2 to 3 atoms): 550 to 1,131 s each on 16 vCPUs (AMD EPYC, Intel Xeon).", "single points in r²SCAN and r²SCAN+rVV10 in VASP, with Bader charges by critic2, and r²SCAN's levels on the fine mesh, 8 runs (108 to 109 atoms): 2,711 to 4,507 s each on 32 vCPUs (AMD EPYC, Intel Xeon).", "a PBEsol single point in VASP, on the coarse mesh, 8 runs (108 to 109 atoms): 308 to 671 s each on 16 vCPUs (AMD EPYC, Intel Xeon).", "a RPBE single point in VASP, on the coarse mesh, 8 runs (108 to 109 atoms): 486 to 1,560 s each on 16 vCPUs (AMD EPYC, Intel Xeon).", "a search for forms and paths with the learned potential PET-MAD-S 1.6, which only proposes structures (109 atoms): 982 s on 8 vCPUs (Intel Xeon).", "a search for forms and paths with the learned potential PET-OMat-S 1.0, which only proposes structures (109 atoms): 737 s on 8 vCPUs (Intel Xeon).", "the choice of the next runs, with any further paths from the learned potential PET-MAD-S 1.6, 10 runs: 2 to 258 s each on 4 vCPUs (AMD EPYC).", "a r²SCAN single point in VASP, to screen a proposed structure, 27 runs (109 atoms): 341 to 1,284 s each on 16 vCPUs (AMD EPYC, Intel Xeon).", "a r²SCAN relaxation in VASP, with the guest's force constants, 6 runs (109 atoms): 1,731 to 2,422 s each on 32 vCPUs (AMD EPYC, Intel Xeon).", "a r²SCAN search for a saddle in VASP, with the guest's force constants and a descent to its ends, 9 runs (109 atoms): 2,125 to 12,072 s each on 32 vCPUs (AMD EPYC, Intel Xeon).", "a r²SCAN search for a saddle in VASP, from an elastic band, with the guest's force constants and a descent to its ends, 2 runs (109 atoms): 2,657 to 10,553 s each on 32 vCPUs (AMD EPYC, Intel Xeon).", "PBEsol single points in VASP, with and without spin, 2 runs (109 atoms): 917 to 1,702 s each on 16 vCPUs (AMD EPYC)."]}